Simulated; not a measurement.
{"formula": "Y3O2F5", "space_group": "Pnma", "property": "effective masses", "method": {"name": "r²SCAN without spin–orbit coupling or phonons, as the bare bands' conductivity masses, averaged over each edge's carriers at 300 K", "program": "The DFT code and BoltzTraP2 26.3.1", "known_error": "In our tests against HSE06 with spin–orbit coupling, r²SCAN's mean masses were 8% off for the electrons of 12 semiconductors and 13% off for the holes of nine, which were mostly too light."}, "notes": ["A carrier's mass is the harmonic mean over directions.", "The distance to the next band is the least at one k-point, among the states within 0.1 eV of the edge.", "Values are capped at 50 mₑ. A heavier mass is only rough, and the interpolation's noise can make it far too light.", "The remaining notes are on the crystal's structure and ground state.", "The gap of a halide in r²SCAN is typically 25 to 35% too narrow, by our tests."], "structure": {"cell": {"a": 5.633, "b": 17.103, "c": 5.382}, "sites": [["Y", "4c", 0.2382, 0.25, 0.041], ["Y", "8d", 0.1759, 0.0973, 0.4626], ["O", "8d", 0.0365, 0.6682, 0.7962], ["F", "4c", 0.1156, 0.25, 0.6363], ["F", "8d", 0.112, 0.5132, 0.7168], ["F", "8d", 0.1638, 0.6264, 0.3278]], "relaxed_in": "r²SCAN", "starting_structure": "a guess, made by putting other elements into another crystal's structure, and relaxing or resizing it with learned potentials"}, "values": {"electron_mass_mₑ": 0.85, "electron_masses_by_direction_mₑ": {"along b": 0.83, "along c": 0.85, "along a": 0.86}, "electron_density_of_states_mass_mₑ": 0.76, "effective_density_of_conduction_states_at_300_K_per_cm3": 1.7e+19, "conduction_bottom_at": "Γ", "distance_to_the_next_conduction_band_eV": 0.05, "hole_mass_mₑ": 2.7, "hole_masses_by_direction_mₑ": {"along a": 0.94, "along c": 25, "along b": "over 50"}, "hole_density_of_states_mass_mₑ": 6.6, "effective_density_of_valence_states_at_300_K_per_cm3": 4.3e+20, "valence_top_at": "Γ", "distance_to_the_next_valence_band_eV": 0.0}, "ground_state": {"method": "r²SCAN", "program": "dft", "energy_above_hull_meV_per_atom": 0, "magnetic_order": "none"}, "notes_on_the_results": {"notes": ["Holes, whose edge lies at Γ: 0.94 mₑ along a, 24.6 along c and over 700 along b, with a harmonic mean of 2.71. Their density-of-states mass, with all bands and valleys, is 6.65 mₑ. Two bands meet at the edge, to within 5 meV."]}, "run_times": {"this_property": ["r²SCAN single point with band energies, 6 runs (40 atoms, 18 k-points): from 15 s (bands at 30 k-points) to 1.7 min (bands at 320 k-points) on 16 vCPUs (AMD EPYC), summing to 5.5 min.", "r²SCAN single point with band energies (40 atoms, 18 k-points, bands at 1 k-point): 19 s on 4 vCPUs (AMD EPYC).", "BoltzTraP2, band interpolation and Boltzmann transport (40 atoms, 15 bands, 444 irreducible k-points): 15 s on 4 vCPUs (AMD EPYC).", "Together these used 90 vCPU-minutes."]}}